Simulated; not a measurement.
{"formula": "HfAg2Zn3", "space_group": "P6/mmm", "property": "plasma frequency and Fermi velocity", "method": {"name": "r²SCAN", "program": "The DFT code and BoltzTraP2 26.3.1", "known_error": "In our tests on 28 metals, its plasma frequencies missed the measured ones by 13% in the median and were mostly too high, most of all in the magnets Fe and FeSn, at 1.7 and 2.6 times the measured."}, "notes": ["BoltzTraP2 interpolated the bands from 407 irreducible k-points. The sums over the Fermi surface are at 300 K, without spin–orbit coupling. The plasma frequency is Drude's, unscreened. All electrons are taken to have one mean free path λ, which isn't calculated. Correlations that make electrons heavier are left out."], "values": {"plasma_frequency_eV": 4.66, "rms_fermi_velocity_1e5_m_per_s": 6.77, "resistivity_times_mean_free_path_1e-16_ohm_m2": 16.1, "lowest_plasma_frequency_eV": 3.99, "highest_plasma_frequency_eV": 5.78, "resistivity_times_mean_free_path_along_best_axis_1e-16_ohm_m2": 11.4, "resistivity_times_mean_free_path_along_worst_axis_1e-16_ohm_m2": 20.4}, "structure": {"cell": {"a": 5.108, "c": 4.395}, "sites": [["Hf", "1a", 0, 0, 0], ["Ag", "2c", "1/3", "2/3", 0], ["Zn", "3g", 0.5, 0, 0.5]], "relaxed_in": "r²SCAN", "starting_structure": "a guess, made by putting other elements into a known structure and scaling its cell"}, "ground_state": {"method": "r²SCAN", "program": "dft", "energy_above_hull_meV_per_atom": 150, "magnetic_order": "none"}, "notes_on_the_results": {"notes": ["The plasma frequency is 3.99 eV in the ab plane and 5.78 along c, with a root mean square of 4.66. On their own k-mesh, these sums have 0.30 states per eV and atom at the Fermi level.", "The resistivity times λ is 20.4 × 10⁻¹⁶ Ω m² in the ab plane and 11.4 along c, with a harmonic mean of 16.1."]}, "run_times": {"this_property": ["r²SCAN single point with band energies, 4 runs (6 atoms, 576 k-points): from 12 s (bands at 72 k-points) to 29 s (bands at 320 k-points) on 4 vCPUs (AMD EPYC), summing to 81 s.", "r²SCAN single point with band energies (6 atoms, 576 k-points, bands at 407 k-points): 9 s on 16 vCPUs (AMD EPYC).", "BoltzTraP2, band interpolation and Boltzmann transport, 3 runs (6 atoms, 5 bands): from 8 s (72 irreducible k-points) to 11 s (407 irreducible k-points) on 4 vCPUs (AMD EPYC), summing to 28 s.", "Together these used 9.7 vCPU-minutes."]}}